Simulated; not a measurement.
{"series": "Adsorption of CFx on fluorinated α-Al₂O₃(0001), with 15.3 bridging F per nm²", "what_changes": "the number of F", "about": "These values are gathered from the members' own records, and the series may have further members that aren't given here. A pair of members is compared in the methods that have both. The methods disagree on it if two put it in opposite orders, each by more than any stated margin, and it's otherwise too close to tell if one is within that margin. Signs are counted likewise. A percentage is null where the mean size is within the margin. Agreement between methods doesn't show that they're right.", "quantities": [{"quantity": "adsorption energy, in eV", "methods_and_checks": ["Plane-wave PAW DFT, with one adsorbate in a periodic slab's cell. A learned potential proposed the poses, r²SCAN+rVV10 relaxed the best, and the other functionals took its lowest structure, which they relaxed again on metals and left as it was elsewhere, so another form may be lower in them. Each value is for the lowest structure found in which the adsorbate stays whole, counted from the clean slab and the free adsorbate, and is negative for binding. A member that reacted in every start, or in effect in its lowest structure, is missing. Reactions weren't searched for and no barrier was calculated, so a member with no remark on a lower product may be only metastable too. Members can also differ in their cell, as each one's coverage shows, and unlike surfaces in their slab's thickness and in how fully they're ended."], "members": [{"member": "CF", "note": "0.7 per nm²; no bond to the surface; the search also met a lower product of a reaction, at -0.24 eV in r²SCAN+rVV10; its class is unchecked against measurements", "r²SCAN+rVV10": -0.14, "rev-vdW-DF2": -0.11, "RPBE-D3": -0.12, "HSE06-D3": -0.14, "ωB97M-V": -0.1}, {"member": "CF2", "note": "0.7 per nm²; no bond to the surface; its class is unchecked against measurements", "r²SCAN+rVV10": -0.18, "rev-vdW-DF2": -0.12, "RPBE-D3": -0.1, "HSE06-D3": -0.14, "ωB97M-V": -0.16}, {"member": "CF3", "note": "0.7 per nm²; no bond to the surface; its class is unchecked against measurements", "r²SCAN+rVV10": -0.21, "rev-vdW-DF2": -0.14, "RPBE-D3": -0.12, "HSE06-D3": -0.15, "ωB97M-V": -0.19}, {"member": "CF4", "note": "0.7 per nm²; no bond to the surface; its class is unchecked against measurements", "r²SCAN+rVV10": -0.21, "rev-vdW-DF2": -0.14, "RPBE-D3": -0.11, "HSE06-D3": -0.15, "ωB97M-V": -0.19}], "agreement": {"margin": 0.05, "all methods": {"on_each_member's_sign": {"agree": 4, "disagree": 0}, "on_each_pair's_order": {"agree": 0, "disagree": 0, "too_close_to_tell": 6}}, "rev-vdW-DF2 against r²SCAN+rVV10": {"on_each_member's_sign": {"agree": 4, "disagree": 0}, "on_each_pair's_order": {"agree": 0, "disagree": 0, "too_close_to_tell": 6}, "mean_difference": 0.0575, "mean_absolute_difference_as_percent_of_the_mean_size": 31.1, "mean_absolute_difference_in_changes_between_members_as_percent_of_their_mean_size": null}, "RPBE-D3 against r²SCAN+rVV10": {"on_each_member's_sign": {"agree": 4, "disagree": 0}, "on_each_pair's_order": {"agree": 0, "disagree": 0, "too_close_to_tell": 6}, "mean_difference": 0.0725, "mean_absolute_difference_as_percent_of_the_mean_size": 39.2, "mean_absolute_difference_in_changes_between_members_as_percent_of_their_mean_size": null}, "HSE06-D3 against r²SCAN+rVV10": {"on_each_member's_sign": {"agree": 4, "disagree": 0}, "on_each_pair's_order": {"agree": 0, "disagree": 0, "too_close_to_tell": 6}, "mean_difference": 0.04, "mean_absolute_difference_as_percent_of_the_mean_size": 21.6, "mean_absolute_difference_in_changes_between_members_as_percent_of_their_mean_size": null}, "ωB97M-V against r²SCAN+rVV10": {"on_each_member's_sign": {"agree": 4, "disagree": 0}, "on_each_pair's_order": {"agree": 2, "disagree": 0, "too_close_to_tell": 4}, "mean_difference": 0.025, "mean_absolute_difference_as_percent_of_the_mean_size": 13.5, "mean_absolute_difference_in_changes_between_members_as_percent_of_their_mean_size": null}}}]}